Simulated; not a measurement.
{"material": "Pm-3m ScPt(110) on P2₁3 RuGe(110)", "family": "metals on semiconductors and insulators", "design": {"substrate": "RuGe", "film": "ScPt", "fit": 1}, "method": "One abrupt interface between two stoichiometric slabs in vacuum, at 0 K, with the film strained to the substrate. Indices are on the axes of each space group's standard setting. Each crystal was relaxed beforehand in r²SCAN+rVV10 in VASP. The learned potential PET-MAD ranked its faces and endings, and with D3 chose the arrangement, and but for magnetic metals and some other magnets set the film's thinning and inner displacements and each slab's far face, which DFT holds as they are. r²SCAN+rVV10 in our DFT code (PAW, 480 eV, dipole correction) relaxed up to 6 Å on each side of the interface, and the same atoms of each slab alone, for up to three pairs of endings. The values are those of the pair with the highest work of separation less the cost of its two cuts, which is the potential's less what the bare slabs gain in DFT. Band edges are those of the unstrained bulk crystals in HSE06, plus any spin–orbit shift from r²SCAN in VASP, lined up by the atoms' potentials in each slab's middle, and followed to the interface along any field there.", "check_against_measurements": {"summary": "The barriers were compared with published measurements on 249 pairs, whatever face was measured and with a pair's two barriers related by its measured gap, and were 0.45 eV off for electrons and 0.53 for holes (root mean square), with the largest misses on wide gaps. Their differences between two substrates under one metal beat predicting none, though for electrons only narrowly without the gaps of over 5 eV, but those between two metals on one substrate didn't: they were 0.44 eV off against 0.38, though 70% of those measured at 0.2 eV or more had the right sign. The works were compared with those of 62 pairs, mostly from liquid drops on ceramics or glass and then raised by 28% (the median by which the solid metals' calculated surface energies exceed their liquids' measured surface tensions), and were 0.76 J/m² too high on average, most of all on nitrides, SiC and diamond, and their differences were worse than predicting none (1.04 against 0.54 J/m²). The dipole is unchecked. Where two metals' barriers were calculated to differ by 0.65 eV or more, the measured difference was typically a third of that, so a ranking of metals is the calculation's, and may not hold in real contacts. The 25 electron barriers that were calculated at 0.6 eV or less, with 1.5 eV or more for holes, were 0.5 eV too low on average. About a fifth of the library was added after this comparison: most of its magnets, ordered alloys and semimetals, every crystal of over 24 atoms, and those with Pr, Nd or a noble gas. Eleven electron barriers with those metals, seven of them Cr's, were then 0.77 eV off, or 0.43 without Cr on BN, which was 2.2 eV too low. Three more were stopped unfinished.", "properties": {"electron barrier": {"bar": "missed, with an error in a change of substrate of 0.63 eV, against a bar of 0.40 and 1.31 for predicting no change", "least_change_taken_as_resolved": "0.65 eV"}, "hole barrier": {"bar": "missed, with an error in a change of substrate of 0.80 eV, against a bar of 0.40 and 1.71 for predicting no change", "least_change_taken_as_resolved": "0.8 eV"}}, "failed": {"a barrier's change between two metals on one substrate": "an error of 0.44 eV, against a bar of 0.40 and 0.38 for predicting no change", "work of separation": "an error in a change of 1.04 J/m², against a bar of 0.45 and 0.54 for predicting no change"}}, "known_limit": "Against measurements of liquid metals on crystals with a gap, this method's works of separation did worse than predicting no change. They are those of ideal, clean faces, and can be many times the measured ones, above all on diamond, SiC and nitrides.", "warnings": ["Nothing tests how far the two crystals would react in time, or whether this interface could be grown. Other faces, endings or oxygen contents can give very different values."], "caution": "Some of these results are doubtful; see the notes after them.", "substrate": {"formula": "RuGe", "space_group": "P2_13", "lattice_lengths_A": [4.843, 4.843, 4.843], "face": "(110)", "cells_in_the_ending": 1, "outer_planes_before_relaxing": "Ge, RuGe at 0.6 Å, Ru₂ at 1.4 Å, RuGe at 2.3 Å", "on_the_relaxed_bare_face": "each element's outermost atom lies at a depth of 0.0 Å for Ge and 0.7 Å for Ru", "hse06_gap_eV": 0.55, "r2scan_rvv10_gap_without_spin_orbit_coupling_eV": 0.19, "spin_orbit_coupling_included": true, "bare_ionisation_energy_eV": 5.29, "bare_electron_affinity_eV": 4.74}, "film": {"formula": "ScPt", "space_group": "Pm-3m", "lattice_lengths_A": [3.282, 3.282, 3.282], "face": "(110)", "cells_in_the_ending": 1, "outer_planes_before_relaxing": "ScPt, ScPt at 2.3 Å", "on_the_relaxed_bare_face": "each element's outermost atom lies at a depth of 0.0 Å for Sc and 0.2 Å for Pt", "note": "The lattice lengths are the unstrained crystal's, and the bare levels the strained film's.", "bare_work_function_eV": 3.7}, "fit": "2 cells of ScPt(110) on 1 of RuGe(110), with [1-10] along [001], in 33.2 Å² and 76 atoms; the film is strained by +4.3% and +4.3% in the plane and −3.8% along its normal", "values": {"electron_barrier_eV": 0.36, "hole_barrier_eV": 0.19, "work_of_separation_J_per_m2": 3.39, "shortest_distance_across_A": 2.48, "interface_dipole_eV": -1.4}, "standard_errors": {"electron_barrier_eV": 0.2, "hole_barrier_eV": 0.2, "interface_dipole_eV": 0.2}, "definitions": {"electron_barrier_eV": "The substrate's conduction edge less the Fermi level.", "hole_barrier_eV": "The Fermi level less the substrate's valence edge.", "work_of_separation_J_per_m2": "The energy to part the interface into two relaxed slabs, with the film still strained.", "shortest_distance_across_A": "The shortest distance between an atom of the substrate and one of the film.", "interface_dipole_eV": "How far joining raises the film's levels against the substrate's, from where a common vacuum level puts them.", "standard_errors": "Rough allowances for tied endings, a field in a slab, charge in r²SCAN's bands or a semimetal's gap on the k-mesh. They aren't statistical, and leave out the method's own error."}, "search": ["the learned potential PET-MAD, with D3's dispersion, relaxed 32 placings, and has a work of separation of 3.49 J/m² for this one", "RuGe ends, before relaxing and in one cell of its face, in Ge, RuGe at 0.6 Å, Ru₂ at 1.4 Å, RuGe at 2.3 Å", "ScPt ends, before relaxing and in one cell of its face, in ScPt, ScPt at 2.3 Å"], "other_endings": [], "bonding": "shortest distance across 2.48 Å (Pt–Ge, the film's atom first); contacts within 1.17 times their covalent radii and 0.7 Å of both atoms' shortest: Pt–Ge 12.1 per nm² at 2.48–2.87 Å, Sc–Ru 15.1 per nm² at 2.69–3.28 Å, Pt–Ru 9.0 per nm² at 2.83–3.12 Å, Sc–Ge 21.1 per nm² at 2.84–3.30 Å", "structure": {"cell_A": [[4.843, 0.0, 0.0], [0.0, 6.849, 0.0], [0.0, 0.0, 48.0]], "symbols": "Ge Ru Ge Ru Ru Ru Ge Ge Ge Ru Ge Ru Ru Ru Ge Ge Ge Ru Ge Ru Ru Ru Ge Ge Ge Ru Ge Ru Ru Ru Ge Ge Ge Ru Ge Ru Ru Ru Ge Ge Ge Ru Ge Ru Ru Ru Ge Ge Ge Ru Ge Ru Ru Ru Ge Ge Sc Pt Sc Pt Sc Pt Sc Pt Sc Pt Sc Pt Sc Pt Sc Pt Sc Pt Sc Pt", "substrate_atoms": 56, "positions_from_the_learned_potential_A": [[1.74, 0.16, 7.21], [4.22, 0.81, 7.84], [0.67, 2.88, 7.82], [3.05, 3.3, 8.6], [0.72, 5.17, 8.67], [1.83, 0.89, 9.54], [3.23, 5.68, 9.21], [4.08, 1.66, 10.11], [1.64, 3.45, 10.56], [4.19, 4.27, 11.16], [0.79, 6.21, 11.17], [3.04, 6.84, 12.03], [0.63, 1.71, 12.08], [1.8, 4.3, 12.89], [3.21, 2.3, 12.89], [4.05, 5.14, 13.48], [1.63, 0.0, 14.01], [4.22, 0.83, 14.6], [0.79, 2.83, 14.6], [3.04, 3.42, 15.44], [0.62, 5.14, 15.48], [1.8, 0.88, 16.32], [3.21, 5.73, 16.32], [4.05, 1.71, 16.91], [1.63, 3.42, 17.43], [4.22, 4.26, 18.03], [0.79, 6.26, 18.03], [3.04, 0.0, 18.86], [0.62, 1.71, 18.91], [1.8, 4.3, 19.74], [3.21, 2.3, 19.74], [4.05, 5.14, 20.33], [1.63, 0.0, 20.86], [4.22, 0.83, 21.45], [0.79, 2.83, 21.45], [3.04, 3.42, 22.29], [0.62, 5.14, 22.33], [1.8, 0.88, 23.16], [3.21, 5.73, 23.16], [4.05, 1.71, 23.76], [1.63, 3.42, 24.28], [4.22, 4.26, 24.88], [0.79, 6.26, 24.88], [3.05, 6.85, 25.7], [0.61, 1.72, 25.74], [1.78, 4.3, 26.6], [3.19, 2.32, 26.59], [4.05, 5.12, 27.21], [1.61, 6.8, 27.64], [4.23, 0.82, 28.25], [0.79, 2.87, 28.37], [3.08, 3.43, 29.13], [0.59, 5.19, 29.27], [1.74, 0.96, 29.87], [3.07, 5.71, 30.06], [4.21, 1.75, 30.52], [1.01, 5.85, 40.79], [3.43, 0.71, 40.6], [3.44, 5.85, 38.6], [1.0, 0.71, 38.63], [1.02, 5.85, 36.39], [3.44, 0.71, 36.39], [3.35, 5.71, 34.2], [0.9, 0.72, 34.34], [0.67, 6.38, 31.87], [3.01, 0.7, 32.39], [1.01, 2.43, 40.79], [3.43, 4.14, 40.6], [3.44, 2.43, 38.6], [1.0, 4.13, 38.63], [1.02, 2.42, 36.39], [3.44, 4.14, 36.39], [3.49, 2.48, 34.17], [0.98, 4.17, 34.15], [1.65, 3.1, 31.52], [4.07, 4.13, 31.85]], "relaxed_positions_A": [[1.74, 0.16, 7.21], [4.22, 0.81, 7.84], [0.67, 2.88, 7.82], [3.05, 3.3, 8.6], [0.72, 5.17, 8.67], [1.83, 0.89, 9.54], [3.23, 5.68, 9.21], [4.08, 1.66, 10.11], [1.64, 3.45, 10.56], [4.19, 4.27, 11.16], [0.79, 6.21, 11.17], [3.04, 6.84, 12.03], [0.63, 1.71, 12.08], [1.8, 4.3, 12.89], [3.21, 2.3, 12.89], [4.05, 5.14, 13.48], [1.63, 0.0, 14.01], [4.22, 0.83, 14.6], [0.79, 2.83, 14.6], [3.04, 3.42, 15.44], [0.62, 5.14, 15.48], [1.8, 0.88, 16.32], [3.21, 5.73, 16.32], [4.05, 1.71, 16.91], [1.63, 3.42, 17.43], [4.22, 4.26, 18.03], [0.79, 6.26, 18.03], [3.04, 0.0, 18.86], [0.62, 1.71, 18.91], [1.8, 4.3, 19.74], [3.21, 2.3, 19.74], [4.05, 5.14, 20.33], [1.63, 0.0, 20.86], [4.22, 0.83, 21.45], [0.79, 2.83, 21.45], [3.04, 3.42, 22.29], [0.62, 5.14, 22.33], [1.8, 0.88, 23.16], [3.21, 5.73, 23.16], [4.05, 1.71, 23.76], [1.63, 3.42, 24.28], [4.22, 4.26, 24.88], [0.79, 6.26, 24.88], [3.06, 6.86, 25.69], [0.62, 1.72, 25.74], [1.78, 4.32, 26.57], [3.2, 2.33, 26.59], [4.04, 5.14, 27.22], [1.6, 6.81, 27.63], [4.22, 0.86, 28.25], [0.78, 2.91, 28.37], [3.08, 3.46, 29.12], [0.61, 5.21, 29.25], [1.74, 1.01, 29.82], [3.09, 5.74, 30.1], [4.19, 1.81, 30.57], [1.17, 5.77, 40.83], [3.58, 0.64, 40.64], [3.59, 5.77, 38.64], [1.16, 0.63, 38.67], [1.18, 5.77, 36.43], [3.6, 0.64, 36.43], [3.46, 5.65, 34.19], [1.02, 0.61, 34.38], [0.61, 6.44, 31.81], [2.93, 0.64, 32.36], [1.17, 2.35, 40.83], [3.58, 4.06, 40.64], [3.59, 2.35, 38.64], [1.16, 4.06, 38.67], [1.18, 2.35, 36.43], [3.6, 4.06, 36.43], [3.63, 2.4, 34.13], [1.08, 4.08, 34.21], [1.7, 3.12, 31.53], [4.13, 4.15, 31.87]], "largest_force_eV_per_A": 0.036}, "notes_on_the_results": {"warnings": ["Alone, the slab of RuGe has states deep in its gap, as a face that isn't fully reconstructed does. Its bare levels, the dipole and the work may therefore be far from a real surface's, and so may the line-up where the crystals hardly bond.", "The Fermi level has reached r²SCAN's own valence band, whose carriers hold it back, so the barriers are less sure. The edges are read just behind the relaxed atoms."]}, "run_times": ["structure search with the learned potential PET-MAD and D3 (76 atoms): 137 s on 16 vCPUs (Intel Xeon).", "r²SCAN+rVV10 potentials and edges of a bulk crystal in our DFT code (8 atoms): 8 s on 16 vCPUs (AMD EPYC).", "HSE06 band edges of a bulk crystal in our DFT code (8 atoms): 30 s on 16 vCPUs (Intel Xeon).", "r²SCAN+rVV10 relaxation of a slab in our DFT code, 3 runs (20 to 76 atoms): 44 to 293 s each on 16 vCPUs (Intel Xeon).", "r²SCAN+rVV10 single point of a slab in our DFT code, 3 runs (20 to 76 atoms): 40 to 290 s each on 16 vCPUs (Intel Xeon)."]}